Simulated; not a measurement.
{"material": "Fdd2 Au₂O₃(100) on Fm-3m CaF₂(111)", "family": "junctions of semiconductors and insulators", "design": {"substrate": "CaF2", "film": "Au2O3", "fit": 1}, "method": "One abrupt interface between two stoichiometric slabs in vacuum, at 0 K, with the film strained to the substrate. Indices are on the axes of each space group's standard setting. Each crystal was relaxed beforehand in r²SCAN+rVV10 in VASP. The learned potential PET-MAD ranked its faces and endings, and with D3 chose the arrangement, and but for magnetic metals and some other magnets set the film's thinning and inner displacements and each slab's far face, which DFT holds as they are. r²SCAN+rVV10 in our DFT code (PAW, 480 eV, dipole correction) relaxed up to 6 Å on each side of the interface, and the same atoms of each slab alone, for up to three pairs of endings. The values are those of the pair with the highest work of separation less the cost of its two cuts, which is the potential's less what the bare slabs gain in DFT. Band edges are those of the unstrained bulk crystals in HSE06, plus any spin–orbit shift from r²SCAN in VASP, lined up by the atoms' potentials in each slab's middle, and followed to the interface along any field there.", "check_against_measurements": {"summary": "The valence offsets were compared with published measurements on 103 pairs, whatever face was measured, and the conduction offsets on 40, many of them derived from measured gaps. They were 0.91 and 0.93 eV off (root mean square). Half of the valence offsets were within 0.38 eV, but 19 missed by over 1 eV, and the worst by 3.9 eV. Sorted afterwards, those with a face that is said to be made neutral by a partly filled plane, or with a warning of a field, did no better than predicting no change, and those with a gap of over 6 eV were about 1.2 eV off. The work and the dipole are unchecked. About a fifth of the library was added after this comparison: most of its magnets, ordered alloys and semimetals, every crystal of over 24 atoms, and those with Pr, Nd or a noble gas.", "properties": {"valence offset": {"bar": "missed, with a mean error in a change of 0.92 eV, against a bar of 0.35 and 1.76 for predicting no change", "least_change_taken_as_resolved": "0.95 eV"}, "conduction offset": {"bar": "missed, with a mean error in a change of 0.70 eV, against a bar of 0.35 and 1.42 for predicting no change", "least_change_taken_as_resolved": "0.95 eV"}}}, "known_limit": "Our DFT code often warns that a k-mesh, which is shifted off Γ, lacks the crystal's symmetry. For 107 bulk crystals with that warning, the HSE06 gaps were within 0.1 eV of VASP's. Its effect on the slabs is untested.", "warnings": ["Nothing tests how far the two crystals would react in time, or whether this interface could be grown. Other faces, endings or oxygen contents can give very different values."], "caution": "Some of these results are doubtful; see the notes after them.", "substrate": {"formula": "CaF2", "space_group": "Fm-3m", "lattice_lengths_A": [5.427, 5.427, 5.427], "face": "(111)", "cells_in_the_ending": 1, "outer_planes_before_relaxing": "F, Ca at 0.8 Å, F at 1.6 Å", "on_the_relaxed_bare_face": "each element's outermost atom lies at a depth of 0.0 Å for F and 0.8 Å for Ca", "hse06_gap_eV": 9.49, "r2scan_rvv10_gap_without_spin_orbit_coupling_eV": 7.94, "spin_orbit_coupling_included": false, "bare_ionisation_energy_eV": 9.65, "bare_electron_affinity_eV": 0.16}, "film": {"formula": "Au2O3", "space_group": "Fdd2", "lattice_lengths_A": [10.542, 12.862, 3.847], "face": "(100)", "cells_in_the_ending": 1, "outer_planes_before_relaxing": "Au, O₂ at 1.1 Å, O at 1.4 Å, Au₂ at 2.6 Å (the cut goes through a plane of Au₂, and leaves it partly filled, with Au)", "on_the_relaxed_bare_face": "each element's outermost atom lies at a depth of 0.0 Å for Au and 0.1 Å for O", "note": "The lattice lengths are the unstrained crystal's, and the bare levels the strained film's.", "hse06_gap_eV": 2.5, "r2scan_rvv10_gap_without_spin_orbit_coupling_eV": 1.28, "spin_orbit_coupling_included": true, "bare_ionisation_energy_eV": 7.7, "bare_electron_affinity_eV": 5.2}, "fit": "2 cells of Au₂O₃(100) on 4 of CaF₂(111), with [001] along [10-1], in 51.0 Å² and 162 atoms; the film is strained by +3.4% and −0.2% in the plane and −1.2% along its normal", "values": {"valence_offset_eV": 2.74, "conduction_offset_eV": -4.25, "work_of_separation_J_per_m2": 0.46, "shortest_distance_across_A": 2.05, "interface_dipole_eV": 0.79, "alignment": "straddling (type I), with the lower conduction edge in Au₂O₃ and the higher valence edge in Au₂O₃"}, "standard_errors": {}, "definitions": {"valence_offset_eV": "The film's valence edge less the substrate's.", "conduction_offset_eV": "The film's conduction edge less the substrate's.", "work_of_separation_J_per_m2": "The energy to part the interface into two relaxed slabs, with the film still strained.", "shortest_distance_across_A": "The shortest distance between an atom of the substrate and one of the film.", "interface_dipole_eV": "How far joining raises the film's levels against the substrate's, from where a common vacuum level puts them."}, "search": ["the learned potential PET-MAD, with D3's dispersion, relaxed 32 placings, and has a work of separation of 0.50 J/m² for this one", "CaF₂ ends, before relaxing and in one cell of its face, in F, Ca at 0.8 Å, F at 1.6 Å", "Au₂O₃ ends, before relaxing and in one cell of its face, in Au, O₂ at 1.1 Å, O at 1.4 Å, Au₂ at 2.6 Å (the cut goes through a plane of Au₂, and leaves it partly filled, with Au)"], "other_endings": [], "bonding": "shortest distance across 2.05 Å (Au–F, the film's atom first); contacts within 1.17 times their covalent radii and 0.7 Å of both atoms' shortest: Au–F 2.0 per nm² at 2.05 Å, O–Ca 2.0 per nm² at 2.55 Å", "structure": {"cell_A": [[3.837, 0.0, 0.0], [0.0, 13.293, 0.0], [0.0, 0.0, 56.0]], "symbols": "F Ca F F Ca F F Ca F F Ca F F Ca F F Ca F F Ca F F Ca F F Ca F F Ca F F Ca F F Ca F F Ca F F Ca F F Ca F F Ca F F Ca F F Ca F F Ca F F Ca F F Ca F F Ca F F Ca F F Ca F Au O O O Au Au O O O Au Au O O O Au Au O O O Au Au O O O Au Au O O O Au Au O O O Au Au O O O Au Au O O O Au Au O O O Au Au O O O Au Au O O O Au Au O O O Au Au O O O Au Au O O O Au Au O O O Au Au O O O Au Au O O O Au", "substrate_atoms": 72, "positions_from_the_learned_potential_A": [[0.0, 0.0, 7.47], [1.92, 1.11, 8.28], [0.0, 2.22, 9.07], [1.92, 1.11, 10.61], [3.83, 2.21, 11.39], [0.0, 13.29, 12.18], [0.0, 2.22, 13.75], [0.0, 0.0, 14.54], [1.92, 1.11, 15.32], [0.0, 0.0, 16.89], [1.92, 1.11, 17.67], [0.0, 2.22, 18.45], [1.93, 1.12, 20.02], [0.02, 2.22, 20.77], [0.01, 13.27, 21.53], [0.06, 2.15, 23.05], [0.05, 13.29, 23.88], [2.02, 1.16, 24.65], [1.92, 3.33, 7.47], [0.0, 4.43, 8.28], [1.92, 5.54, 9.07], [0.0, 4.43, 10.61], [1.92, 5.54, 11.39], [1.92, 3.32, 12.18], [1.92, 5.54, 13.75], [1.92, 3.32, 14.54], [0.0, 4.43, 15.32], [1.92, 3.32, 16.89], [0.0, 4.43, 17.67], [1.92, 5.54, 18.45], [0.01, 4.45, 20.02], [1.93, 5.57, 20.81], [1.95, 3.38, 21.58], [1.93, 5.66, 23.23], [1.95, 3.32, 23.84], [0.03, 4.31, 24.5], [0.0, 6.65, 7.47], [1.92, 7.75, 8.28], [0.0, 8.86, 9.07], [1.92, 7.75, 10.61], [3.83, 8.86, 11.39], [0.0, 6.64, 12.18], [0.0, 8.86, 13.75], [0.0, 6.65, 14.54], [1.92, 7.75, 15.32], [0.0, 6.65, 16.89], [1.92, 7.75, 17.67], [0.0, 8.86, 18.45], [1.91, 7.77, 20.05], [3.82, 8.84, 20.87], [0.01, 6.62, 21.64], [3.75, 8.77, 23.27], [0.0, 6.51, 24.07], [1.71, 7.98, 24.98], [1.92, 9.97, 7.47], [0.0, 11.08, 8.28], [1.92, 12.19, 9.07], [0.0, 11.08, 10.61], [1.92, 12.18, 11.39], [1.92, 9.97, 12.18], [1.92, 12.19, 13.75], [1.92, 9.97, 14.54], [0.0, 11.08, 15.32], [1.92, 9.97, 16.89], [0.0, 11.08, 17.67], [1.92, 12.19, 18.45], [3.83, 11.04, 20.03], [1.92, 12.18, 20.78], [1.88, 9.97, 21.66], [1.95, 12.26, 23.09], [1.89, 10.12, 23.97], [3.83, 11.12, 24.59], [0.84, 6.23, 48.53], [1.05, 8.22, 48.33], [0.66, 4.26, 48.23], [2.75, 6.22, 47.97], [2.4, 7.97, 46.88], [3.22, 4.51, 46.76], [1.93, 9.54, 45.75], [3.66, 7.29, 45.49], [1.88, 5.01, 45.27], [3.32, 9.98, 44.27], [2.4, 6.65, 44.12], [2.89, 8.33, 43.12], [2.67, 3.93, 42.9], [0.97, 6.17, 42.68], [0.47, 7.86, 41.68], [1.43, 4.54, 41.51], [0.02, 9.49, 40.52], [1.71, 7.26, 40.29], [0.02, 5.01, 40.08], [1.43, 9.96, 39.09], [0.47, 6.64, 38.9], [0.97, 8.33, 37.91], [0.75, 3.93, 37.7], [2.89, 6.17, 37.47], [2.39, 7.86, 36.47], [3.35, 4.54, 36.3], [1.93, 9.49, 35.31], [3.63, 7.26, 35.08], [1.94, 5.01, 34.87], [3.35, 9.96, 33.88], [2.39, 6.64, 33.69], [2.89, 8.33, 32.7], [2.67, 3.93, 32.49], [0.97, 6.17, 32.26], [0.46, 7.86, 31.26], [1.43, 4.53, 31.1], [0.02, 9.51, 30.12], [1.69, 7.19, 29.9], [0.1, 4.97, 29.56], [1.35, 9.98, 28.59], [0.56, 6.55, 28.41], [0.76, 8.36, 27.61], [0.69, 3.59, 27.16], [3.46, 6.37, 26.56], [3.0, 8.33, 26.52], [2.76, 12.88, 48.53], [2.97, 1.57, 48.33], [2.58, 10.9, 48.23], [0.83, 12.86, 47.97], [0.48, 1.32, 46.88], [1.31, 11.16, 46.76], [0.01, 2.9, 45.75], [1.74, 0.64, 45.49], [3.79, 11.66, 45.27], [1.4, 3.34, 44.27], [0.48, 0.0, 44.12], [0.97, 1.69, 43.12], [0.75, 10.57, 42.9], [2.89, 12.82, 42.68], [2.39, 1.22, 41.68], [3.35, 11.19, 41.51], [1.93, 2.85, 40.52], [3.63, 0.61, 40.29], [1.94, 11.66, 40.08], [3.35, 3.32, 39.09], [2.39, 13.29, 38.9], [2.89, 1.69, 37.91], [2.67, 10.57, 37.7], [0.97, 12.82, 37.47], [0.47, 1.22, 36.47], [1.43, 11.19, 36.3], [0.02, 2.85, 35.31], [1.71, 0.61, 35.08], [0.02, 11.66, 34.87], [1.43, 3.32, 33.88], [0.47, 13.29, 33.69], [0.97, 1.69, 32.7], [0.75, 10.57, 32.49], [2.89, 12.82, 32.26], [2.4, 1.21, 31.26], [3.35, 11.18, 31.1], [1.91, 2.85, 30.12], [3.66, 0.56, 29.9], [2.0, 11.59, 29.59], [3.26, 3.35, 28.64], [2.42, 13.18, 28.5], [2.77, 1.65, 27.47], [2.47, 10.23, 26.96], [1.07, 12.92, 27.03], [0.85, 1.62, 26.87]], "relaxed_positions_A": [[0.0, 0.0, 7.47], [1.92, 1.11, 8.28], [0.0, 2.22, 9.07], [1.92, 1.11, 10.61], [3.83, 2.21, 11.39], [0.0, 13.29, 12.18], [0.0, 2.22, 13.75], [0.0, 0.0, 14.54], [1.92, 1.11, 15.32], [0.0, 0.0, 16.89], [1.92, 1.11, 17.67], [0.0, 2.22, 18.45], [1.93, 1.12, 20.02], [0.02, 2.22, 20.77], [0.01, 13.27, 21.53], [0.06, 2.15, 23.05], [0.05, 13.29, 23.88], [2.03, 1.18, 24.66], [1.92, 3.33, 7.47], [0.0, 4.43, 8.28], [1.92, 5.54, 9.07], [0.0, 4.43, 10.61], [1.92, 5.54, 11.39], [1.92, 3.32, 12.18], [1.92, 5.54, 13.75], [1.92, 3.32, 14.54], [0.0, 4.43, 15.32], [1.92, 3.32, 16.89], [0.0, 4.43, 17.67], [1.92, 5.54, 18.45], [0.01, 4.44, 20.01], [1.93, 5.57, 20.8], [1.95, 3.38, 21.57], [1.93, 5.67, 23.21], [1.95, 3.33, 23.84], [0.03, 4.32, 24.46], [0.0, 6.65, 7.47], [1.92, 7.75, 8.28], [0.0, 8.86, 9.07], [1.92, 7.75, 10.61], [3.83, 8.86, 11.39], [0.0, 6.64, 12.18], [0.0, 8.86, 13.75], [0.0, 6.65, 14.54], [1.92, 7.75, 15.32], [0.0, 6.65, 16.89], [1.92, 7.75, 17.67], [0.0, 8.86, 18.45], [1.91, 7.77, 20.04], [3.82, 8.85, 20.86], [0.01, 6.62, 21.62], [3.74, 8.77, 23.25], [0.01, 6.53, 24.04], [1.69, 7.98, 24.97], [1.92, 9.97, 7.47], [0.0, 11.08, 8.28], [1.92, 12.19, 9.07], [0.0, 11.08, 10.61], [1.92, 12.18, 11.39], [1.92, 9.97, 12.18], [1.92, 12.19, 13.75], [1.92, 9.97, 14.54], [0.0, 11.08, 15.32], [1.92, 9.97, 16.89], [0.0, 11.08, 17.67], [1.92, 12.19, 18.45], [3.83, 11.04, 20.03], [1.92, 12.18, 20.78], [1.88, 9.98, 21.66], [1.94, 12.27, 23.1], [1.89, 10.12, 23.96], [3.83, 11.13, 24.56], [0.83, 6.23, 48.49], [1.04, 8.21, 48.29], [0.65, 4.25, 48.19], [2.74, 6.21, 47.92], [2.39, 7.96, 46.84], [3.22, 4.5, 46.71], [1.92, 9.54, 45.7], [3.65, 7.28, 45.45], [1.87, 5.01, 45.22], [3.32, 9.98, 44.23], [2.39, 6.64, 44.08], [2.88, 8.33, 43.08], [2.66, 3.92, 42.86], [0.97, 6.16, 42.64], [0.46, 7.85, 41.64], [1.42, 4.53, 41.47], [0.01, 9.49, 40.48], [1.7, 7.25, 40.25], [0.01, 5.0, 40.03], [1.42, 9.96, 39.04], [0.46, 6.63, 38.86], [0.97, 8.33, 37.87], [0.74, 3.92, 37.65], [2.88, 6.16, 37.43], [2.38, 7.85, 36.43], [3.34, 4.53, 36.26], [1.93, 9.49, 35.27], [3.62, 7.25, 35.04], [1.93, 5.0, 34.83], [3.34, 9.96, 33.83], [2.38, 6.63, 33.65], [2.88, 8.33, 32.66], [2.66, 3.92, 32.44], [0.97, 6.16, 32.22], [0.46, 7.85, 31.22], [1.43, 4.53, 31.05], [0.01, 9.5, 30.08], [1.68, 7.18, 29.86], [0.1, 4.96, 29.52], [1.35, 9.97, 28.56], [0.55, 6.55, 28.38], [0.76, 8.36, 27.58], [0.67, 3.56, 27.1], [3.45, 6.36, 26.55], [2.98, 8.31, 26.53], [2.75, 12.87, 48.49], [2.96, 1.57, 48.29], [2.57, 10.9, 48.19], [0.83, 12.86, 47.92], [0.48, 1.32, 46.84], [1.3, 11.15, 46.71], [0.01, 2.89, 45.7], [1.73, 0.64, 45.45], [3.79, 11.65, 45.22], [1.4, 3.33, 44.23], [0.47, -0.01, 44.08], [0.97, 1.68, 43.08], [0.74, 10.57, 42.86], [2.88, 12.81, 42.64], [2.38, 1.21, 41.64], [3.34, 11.18, 41.47], [1.93, 2.84, 40.48], [3.62, 0.6, 40.25], [1.93, 11.65, 40.03], [3.34, 3.31, 39.04], [2.38, 13.28, 38.86], [2.88, 1.68, 37.87], [2.66, 10.57, 37.65], [0.97, 12.81, 37.43], [0.46, 1.21, 36.43], [1.42, 11.18, 36.26], [0.01, 2.84, 35.27], [1.7, 0.6, 35.04], [0.01, 11.65, 34.83], [1.42, 3.31, 33.83], [0.46, 13.28, 33.65], [0.97, 1.68, 32.66], [0.74, 10.57, 32.44], [2.88, 12.81, 32.22], [2.39, 1.21, 31.22], [3.35, 11.17, 31.06], [1.91, 2.85, 30.07], [3.65, 0.58, 29.85], [1.99, 11.58, 29.56], [3.27, 3.33, 28.6], [2.42, 13.17, 28.46], [2.78, 1.63, 27.44], [2.47, 10.22, 26.94], [1.11, 12.9, 26.96], [0.85, 1.58, 26.85]], "largest_force_eV_per_A": 0.067}, "notes_on_the_results": {"warnings": ["Alone, the slab of Au₂O₃ has states deep in its gap, as a face that isn't fully reconstructed does. Its bare levels, the dipole and the work may therefore be far from a real surface's, and so may the line-up where the crystals hardly bond."]}, "run_times": ["structure search with the learned potential PET-MAD and D3 (162 atoms): 556 s on 16 vCPUs (AMD EPYC).", "r²SCAN+rVV10 potentials and edges of a bulk crystal in our DFT code, 2 runs (3 to 10 atoms): 9 to 10 s each on 16 vCPUs (AMD EPYC, Intel Xeon).", "HSE06 band edges of a bulk crystal in our DFT code, 2 runs (3 to 10 atoms): 5 to 13 s each on 16 vCPUs (AMD EPYC, Intel Xeon).", "r²SCAN+rVV10 relaxation of a slab in our DFT code, 3 runs (72 to 162 atoms): 43 to 707 s each on 16 vCPUs (AMD EPYC, Intel Xeon).", "r²SCAN+rVV10 single point of a slab in our DFT code, 3 runs (72 to 162 atoms): 37 to 201 s each on 16 vCPUs (AMD EPYC, Intel Xeon)."]}